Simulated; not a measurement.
{"property": "migration barrier, by several methods", "host": "InP", "host_structure": "zinc-blende", "defect": "interstitial Ni", "charge": 0, "unpaired_electrons": 0, "definition": "The highest point of the lowest path that was found on which the guest can travel without end in at least one direction, counted from the defect's lowest form (a form is a relaxed local minimum), at a fixed charge and spin. As for diffusion in equilibrium, the path needn't pass through that form, though a guest that starts there has to get out of it first. The guest may take a host atom's site while that atom stays beside it (within 3.3 Å for the lowest form, unless the path has a lower one, and about 4.7 Å on the way, or 0.3 Å more in the larger cell). It leaves out the energy to form the defect, and any trapping at others. That path is r²SCAN's, for travel in all three dimensions. A rough first look in r²SCAN tried the charges +2, +1 and 0. This one was taken as the lowest of those over part of the gap. It needn't be the stable one at a given Fermi level.", "in_every_method": "The structures are r²SCAN's, in fixed supercells on the host's r²SCAN lattice, and the other methods' values are at those. A method shares the doubts of those that it builds on. There is no zero-point, thermal or spin–orbit term, and the two functionals have no added dispersion term. The values are for supercells with no spin polarisation, and a state with opposite moments on two parts of the defect can be lower.", "check_against_measurements": "The measured barriers were of guests and vacancies, mostly in silicon, all under 2.1 eV, and none of a halogen. RPA+ and CCSD(T) came no nearer than r²SCAN. The search can miss a lower form or path, which no later method would mend, and a measured barrier can include trapping or be along a harder direction.", "methods": [{"method": "r²SCAN", "program": "dft", "how": "Plane-wave PAW DFT, on the host's r²SCAN lattice, with the supercell fixed and all atoms free. Forms were relaxed from many starts and joined by climbing-image elastic bands, in r²SCAN at 420 eV, in 64 sites with 2×2×2 k-points. The search then went on from its low forms and hops in 216 sites with one mean-value k-point. In all it took 50 relaxations and 21 bands in r²SCAN. r²SCAN's barrier is from single points on the deciding structures, at 520 eV with 2×2×2 k-points. Those runs were made earlier, and aren't among the times below.", "known_error": "It missed 20 measured barriers in covalent semiconductors by 0.11 eV on average (at worst 0.75 too low).", "barrier_eV": 0.75}, {"method": "HSE06", "program": "dft", "how": "r²SCAN's value, plus the change from r²SCAN to HSE06 in self-consistent single points, in 64 sites at 520 eV with 2×2×2 k-points.", "known_error": "It missed 20 measured barriers in covalent semiconductors by 0.14 eV on average (at worst 0.76 too low).", "barrier_eV": 0.8}, {"method": "RPA+ on r²SCAN's orbitals", "program": "dft", "how": "r²SCAN's value, plus the change from r²SCAN to exact exchange with random-phase correlation and a local short-range correction, evaluated once on r²SCAN's orbitals. That is for the whole cell of 64 sites at 500 eV, without the cores' correlation, at the one k-point (½, ½, 0).", "known_error": "It missed 19 measured barriers in covalent semiconductors by 0.11 eV on average (at worst 0.78 too low). Another k-point moved its change by up to 0.24 eV in a test with a small gap, and by 0.03 or less in four others.", "barrier_eV": 0.74, "each_run_with_its_scf": ["18.1 minutes on 32 vCPUs, with 20 GiB", "19.5 minutes on 32 vCPUs, with 20 GiB"]}, {"method": "RPA+ on HSE06's orbitals", "program": "dft", "how": "HSE06's value, plus the change from HSE06 to exact exchange with random-phase correlation and a local short-range correction, evaluated once on HSE06's orbitals. That is for the whole cell of 64 sites at 500 eV, without the cores' correlation, at the one k-point (½, ½, 0).", "known_error": "It missed 20 measured barriers in covalent semiconductors by 0.11 eV on average (at worst 0.77 too low). Other k-points moved its change by up to 0.05 eV in five hops in Si and Ge.", "barrier_eV": 0.74, "each_run_with_its_scf": ["25.6 minutes on 32 vCPUs, with 28 GiB", "24.0 minutes on 32 vCPUs, with 28 GiB"]}, {"method": "CCSD(T) embedded in RPA+", "program": "dft", "how": "The value in RPA+ on HSE06's orbitals, plus the change when coupled cluster with singles, doubles and perturbative triples replaces it for 60 electrons on and around 1 Ni, 4 P and 1 In, in the same cell and at the same k-point. It keeps about 8 to 11 virtual natural orbitals for each occupied one, with an MP2 correction for more. The rest of the crystal stays in RPA+.", "known_error": "It missed 20 measured barriers in covalent semiconductors by 0.11 eV on average (at worst 0.73 too low). A larger region or more virtual orbitals moved it by up to 0.03 eV in five simple closed-shell hops.", "barrier_eV": 0.75, "each_run_with_its_scf_and_rpa": ["68.6 minutes on 60 vCPUs, with 52 GiB", "63.0 minutes on 60 vCPUs, with 51 GiB"]}], "warnings_in_those_runs": {"correlation_precision": "With these settings, the correlated method runs partly below double precision."}, "structures": {"about": "r²SCAN's places in the smaller cell, in Å, of the atoms near the change, at the minimum and then at the saddle, where like atoms are paired by nearness. The saddle needn't lie beside the minimum, so the arrows needn't show a single hop, and an atom's periodic image may be nearer to the guest than the place that is shown. A star marks CCSD(T)'s region.", "unit_cell_ang": [[5.907, 0.0, 0.0], [0.0, 5.907, 0.0], [0.0, 0.0, 5.907]], "supercell_ang": [[0.0, 0.0, 11.814], [11.814, 0.0, 0.0], [0.0, 11.814, 0.0]], "atoms": ["Ni* 0.00 0.00 0.00 → -0.38 -1.33 -0.37", "P* -0.91 -0.89 1.96 → -0.84 -1.03 1.86", "P* 1.96 -0.89 -0.91 → 1.86 -1.03 -0.84", "P* -0.90 1.96 -0.90 → -0.98 2.08 -0.98", "In* 0.51 -2.53 0.51 → 0.90 -2.84 0.90", "P* -0.98 -3.95 -0.97 → -0.86 -3.74 -0.86", "In -2.54 0.52 0.51 → -2.39 0.51 0.45", "In 0.51 0.52 -2.54 → 0.45 0.51 -2.39", "In -2.42 -2.41 -2.42 → -2.39 -2.33 -2.39"]}, "run_times": ["r²SCAN single point, in the DFT code, 2 runs (65 atoms): 28 to 30 s each on 16 vCPUs (AMD EPYC).", "HSE06 single point, in the DFT code, 2 runs (65 atoms): 163 to 179 s each on 16 vCPUs (AMD EPYC).", "RPA+ single point on r²SCAN's orbitals, in the DFT code, 2 runs (65 atoms): 1,084 to 1,169 s each on 32 vCPUs (AMD EPYC).", "RPA+ single point on HSE06's orbitals, in the DFT code, 2 runs (65 atoms): 1,440 to 1,539 s each on 32 vCPUs (AMD EPYC).", "CCSD(T) within RPA+ single point on HSE06's orbitals, in the DFT code, with no result, 2 runs (65 atoms): 2,450 to 2,648 s each on 32 vCPUs (AMD EPYC).", "CCSD(T) within RPA+ single point on HSE06's orbitals, in the DFT code, 2 runs (65 atoms): 3,779 to 4,116 s each on 60 vCPUs (Intel Xeon)."]}